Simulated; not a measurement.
{"series": "In clusters on monolayer 1T-PtSe₂", "what_changes": "the number of atoms", "about": "These values are gathered from the members' own records, and the series may have further members that aren't given here. A pair of members is compared in the methods that have both. The methods disagree on it if two put it in opposite orders, each by more than any stated margin, and it's otherwise too close to tell if one is within that margin. Signs are counted likewise. A percentage is null where the mean size is within the margin. Agreement between methods doesn't show that they're right.", "quantities": [{"quantity": "binding of the last atom, against a lone adatom, in eV", "methods_and_checks": ["Slab DFT in our DFT code, on the lowest flat and heaped clusters that a search with learned potentials and DFT found. Each semilocal method relaxed those, and any hybrid's or VASP's values are single points. A positive binding is a gain. One that breaks or much stretches a bond of the slab counts as reacted, and is used only where no other was found, or where most clusters react. A cluster is heaped if an atom sits on top of others, or stands over 1.2 Å above one and clearly further from the slab, so an upright one counts. Any other is called flat, and can be tilted, puckered or even three-dimensional. Either may be a saddle. This method missed our own marks against measurements. In r²SCAN+rVV10, dimers' binding on metals had a median error of 47% (0.09 eV; always guessing the measured median gives 34%), too strong in 6 of 14, with the right sign in 10 of 11 changes over 0.1 eV. Lone atoms' binding, nearly all on metals, had a median error of 26% (0.53 eV; always guessing the measured median gives 15%), too strong in 21 of 26, with the right sign in 48 of 62 changes over 0.1 eV. Whether the flat cluster of six is the lower gave the observed wetting in 50 of 59 pairs, and wrongly said 'wets' in 9 and 'does not wet' in 0, while guessing that metals alone are wetted gets 50. No nitride, silica or passivated face was among these. The search can miss a form's lowest cluster, and the slab, its mesh or a sheet's cell can be too small. A search of twice the effort from another seed, on 25 random pairs whose surface mostly stays intact, ended over 0.1 eV lower for 8 of 129 structures and as much higher for 1 (by at most 1.2 eV, or 11% of that one's binding against free atoms). It found 6 forms that the first hadn't, and missed 3. With a denser mesh (and a metal one layer thicker) or a wider sheet, the binding per atom of 12 clusters of four against free atoms moved by at most 0.09 eV (2%). Heaped less flat moved by at most 0.11 eV (10% of its mean size), but for one case whose new search missed the lowest heap, by 2.0 eV."], "members": [{"member": "2 atoms", "note": "Its own record lists doubts.", "r²SCAN+rVV10": 0.02, "PBEsol": 0.03, "rev-vdW-DF2": -0.03, "HSE06+D3(BJ)": 0.05}, {"member": "3 atoms", "note": "Its own record lists doubts.", "r²SCAN+rVV10": 0.22, "PBEsol": 0.28, "rev-vdW-DF2": 0.13}, {"member": "4 atoms", "note": "Its own record lists doubts.", "r²SCAN+rVV10": 0.41, "PBEsol": 0.32, "rev-vdW-DF2": 0.2}, {"member": "5 atoms", "note": "Its own record lists doubts.", "r²SCAN+rVV10": 0.23, "PBEsol": 0.27, "rev-vdW-DF2": 0.19}, {"member": "6 atoms", "note": "Its own record lists doubts.", "r²SCAN+rVV10": 0.48, "PBEsol": 0.37, "rev-vdW-DF2": 0.18}], "agreement": {"margin": 0.05, "all methods": {"on_each_member's_sign": {"agree": 4, "disagree": 0, "too_close_to_tell": 1}, "on_each_pair's_order": {"agree": 4, "disagree": 0, "too_close_to_tell": 6}}, "PBEsol against r²SCAN+rVV10": {"on_each_member's_sign": {"agree": 4, "disagree": 0, "too_close_to_tell": 1}, "on_each_pair's_order": {"agree": 6, "disagree": 0, "too_close_to_tell": 4}, "mean_difference": -0.018, "mean_absolute_difference_as_percent_of_the_mean_size": 22.8, "mean_absolute_difference_in_changes_between_members_as_percent_of_their_mean_size": 42.3}, "rev-vdW-DF2 against r²SCAN+rVV10": {"on_each_member's_sign": {"agree": 4, "disagree": 0, "too_close_to_tell": 1}, "on_each_pair's_order": {"agree": 5, "disagree": 0, "too_close_to_tell": 5}, "mean_difference": -0.138, "mean_absolute_difference_as_percent_of_the_mean_size": 50.7, "mean_absolute_difference_in_changes_between_members_as_percent_of_their_mean_size": 61.3}}}, {"quantity": "heaped less flat, for the whole cluster (positive if flat is lower), in eV", "methods_and_checks": ["Slab DFT in our DFT code, on the lowest flat and heaped clusters that a search with learned potentials and DFT found. Each semilocal method relaxed those, and any hybrid's or VASP's values are single points. A positive binding is a gain. One that breaks or much stretches a bond of the slab counts as reacted, and is used only where no other was found, or where most clusters react. A cluster is heaped if an atom sits on top of others, or stands over 1.2 Å above one and clearly further from the slab, so an upright one counts. Any other is called flat, and can be tilted, puckered or even three-dimensional. Either may be a saddle. This method missed our own marks against measurements. In r²SCAN+rVV10, dimers' binding on metals had a median error of 47% (0.09 eV; always guessing the measured median gives 34%), too strong in 6 of 14, with the right sign in 10 of 11 changes over 0.1 eV. Lone atoms' binding, nearly all on metals, had a median error of 26% (0.53 eV; always guessing the measured median gives 15%), too strong in 21 of 26, with the right sign in 48 of 62 changes over 0.1 eV. Whether the flat cluster of six is the lower gave the observed wetting in 50 of 59 pairs, and wrongly said 'wets' in 9 and 'does not wet' in 0, while guessing that metals alone are wetted gets 50. No nitride, silica or passivated face was among these. The search can miss a form's lowest cluster, and the slab, its mesh or a sheet's cell can be too small. A search of twice the effort from another seed, on 25 random pairs whose surface mostly stays intact, ended over 0.1 eV lower for 8 of 129 structures and as much higher for 1 (by at most 1.2 eV, or 11% of that one's binding against free atoms). It found 6 forms that the first hadn't, and missed 3. With a denser mesh (and a metal one layer thicker) or a wider sheet, the binding per atom of 12 clusters of four against free atoms moved by at most 0.09 eV (2%). Heaped less flat moved by at most 0.11 eV (10% of its mean size), but for one case whose new search missed the lowest heap, by 2.0 eV."], "members": [{"member": "4 atoms", "note": "Its own record lists doubts.", "r²SCAN+rVV10": 0.6, "PBEsol": 0.55, "rev-vdW-DF2": 0.58, "HSE06+D3(BJ)": 0.71, "r²SCAN+rVV10 in VASP": 0.6}, {"member": "5 atoms", "note": "Its own record lists doubts.", "r²SCAN+rVV10": 0.42, "PBEsol": 0.4, "rev-vdW-DF2": 0.47}, {"member": "6 atoms", "note": "Its own record lists doubts.", "r²SCAN+rVV10": 0.44, "PBEsol": 0.3, "rev-vdW-DF2": 0.29, "HSE06+D3(BJ)": 0.58}], "agreement": {"margin": 0.05, "all methods": {"on_each_member's_sign": {"agree": 3, "disagree": 0}, "on_each_pair's_order": {"agree": 2, "disagree": 0, "too_close_to_tell": 1}}, "PBEsol against r²SCAN+rVV10": {"on_each_member's_sign": {"agree": 3, "disagree": 0}, "on_each_pair's_order": {"agree": 2, "disagree": 0, "too_close_to_tell": 1}, "mean_difference": -0.07, "mean_absolute_difference_as_percent_of_the_mean_size": 14.4, "mean_absolute_difference_in_changes_between_members_as_percent_of_their_mean_size": 66.7}, "rev-vdW-DF2 against r²SCAN+rVV10": {"on_each_member's_sign": {"agree": 3, "disagree": 0}, "on_each_pair's_order": {"agree": 2, "disagree": 0, "too_close_to_tell": 1}, "mean_difference": -0.04, "mean_absolute_difference_as_percent_of_the_mean_size": 15.1, "mean_absolute_difference_in_changes_between_members_as_percent_of_their_mean_size": 111.1}, "HSE06+D3(BJ) against r²SCAN+rVV10": {"on_each_member's_sign": {"agree": 2, "disagree": 0}, "on_each_pair's_order": {"agree": 1, "disagree": 0}, "mean_difference": 0.125, "mean_absolute_difference_as_percent_of_the_mean_size": 24.0, "mean_absolute_difference_in_changes_between_members_as_percent_of_their_mean_size": 18.7}}}]}